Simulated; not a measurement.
{"formula": "Ra4Fe2S4I5", "space_group": "I4/m", "property": "Bader charges", "method": {"name": "r²SCAN+rVV10, with Bader's analysis of the density", "program": "our DFT code", "known_error": "In our tests on over 100 crystals, our DFT code's and VASP's mean charges of an element differed by 0.01 e in the median, and by about 0.3 e at most, in perchlorates, where our DFT code's match a calculation with all the electrons."}, "notes": ["Sites are numbered by element in the order of the structure's list, and are given only where an element's atoms differ by 0.05 e or more.", "A range is over the atoms of one site, which the magnetic order or its distortion makes unlike.", "A Bader charge is not an oxidation state: in a salt it's usually smaller, and in an alloy it also counts how the atoms share the space.", "Our own script averages the atoms' charges, and gives any maximum of the density on a bond between two like atoms of a non-metal or metalloid to those atoms.", "The values leave out spin–orbit coupling.", "The remaining notes are on the crystal's structure and ground state.", "Nearly all the compounds of Ra from which the hull is built are copies of like elements' compounds, so a missing competing phase is likelier than usual.", "Without a U, the gap in r²SCAN+rVV10 of a compound with moments on an open d shell can be several times too narrow.", "r²SCAN+rVV10 can choose the wrong magnetic order, or give one to a crystal that really has none."], "caution": "The crystal's structure or ground state is in some doubt; see the notes after the results.", "structure": {"cell": {"a": 14.123, "c": 5.169}, "sites": [["Ra", "8h", 0.0599, 0.2492, 0], ["Fe", "4d", 0, 0.5, 0.25], ["S", "8h", 0.1018, 0.5839, 0], ["I", "2a", 0, 0, 0], ["I", "8h", 0.2961, 0.3691, 0]], "relaxed_in": "r²SCAN+rVV10", "starting_structure": "a guess, made by putting other elements into another crystal's structure, with its cell estimated from like compounds, by learned potentials and a fit to DFT's volumes"}, "values": {"mean_charges_e": {"Ra": 1.55, "Fe": 1.0, "S": -1.09, "I": -0.77}, "charges_of_unlike_sites_e": {"S": {"from": -1.12, "to": -1.07}}, "mean_basin_volumes_Å3": {"Ra": 31.5, "Fe": 11.4, "S": 28.8, "I": 50.3}}, "ground_state": {"method": "r²SCAN+rVV10", "program": "our DFT code", "energy_above_hull_meV_per_atom": 0, "magnetic_order": "antiferromagnetic", "kind_of_order_is_decided_in_this_method": false}, "notes_on_the_results": {"notes": ["The remaining notes are on the crystal's structure and ground state.", "One compound that might be among its lowest competing phases, Ra₆Fe₂₅S₂₇ (structure by analogy, space group Pm-3m, with 58 atoms in its primitive cell), went uncalculated, so the energy above the hull may be too low.", "The magnetic order is undecided, since the states that were compared may fill their orbitals differently.", "In its magnetic order, a distortion strains the crystal by up to 0.8% and shifts atoms by up to 0.04 Å, which is averaged out in the structure that is given."]}, "run_times": {"this_property": ["Our DFT code, r²SCAN+rVV10 single point with Bader charges (30 atoms, 48 k-points, spin-polarised): 3.1 min on 16 vCPUs (AMD EPYC)."]}}